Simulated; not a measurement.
{"property": "how strain changes a point defect's energies", "host": "hexagonal La2O3", "formula": "La2O3", "defect": "Si on a site of La paired with Sr on a site of La", "symbol": "Si_La–Sr_La", "method": "Plane-wave PAW DFT, in a supercell of 120 sites with one k-point away from Γ, Gaussian smearing of 0.01 eV and no symmetry, at 0 K and without vibrations, dispersion or spin–orbit coupling. Each charge starts from its own lowest site, structure and spin, which a search of many sites, rebonded shapes and random moves had found in r²SCAN and HSE06, without strain and with an older build. HSE06 relaxed the atoms to 0.005 eV/Å without strain, and to 0.01 at each strain of the series. DD-r²SCAN and r²SCAN each moved the atoms again, without strain. Each method has its own lattice and elastic constants, and its cutoff's middle is 510 eV in HSE06, 570 eV in DD-r²SCAN and 570 eV in r²SCAN. DD-r²SCAN is a dielectric-dependent global hybrid on r²SCAN, whose 22.5% of exact exchange is the inverse of r²SCAN's optical permittivity. Each relaxed cell was searched for lower electronic states. A strained one starts from the unstrained structure and magnetic order, so another form may come lower under strain. Dipoles come from the stress less the perfect supercell's, averaged over the defect's own symmetry. Charged formation energies have Kumagai and Oba's correction, with r²SCAN's static permittivity and its slope in the strain. Their dipoles take the band edge's own slope, in place of the program's estimated offset.", "known_error": "Against measurements, and as a share of their mean size, HSE06 missed the volumes of 12 dopants in Si, Ge, GaAs and diamond by 20% on average, the pressure shifts of 16 levels in Si, Ge, GaAs and InP by 19%, and the traceless dipoles of 6 defects in Si and diamond by 26%, with every clear sign right. Most of those levels' shifts are largely the band's own. No other host was checked, and so no oxide or nitride.", "definitions": "Strain and stress are positive in tension. The conventional cell's a lies along x and its b in the plane of x and y, and tensors are listed as xx, yy, zz, yz, xz and xy. The elastic dipole is minus the formation energy's slope in the strain, with the atoms' chemical potentials fixed. The relaxation volume is that energy's slope in the pressure, where 1 Å³ is 6.24 meV/GPa. It's the crystal's change of volume at a fixed number of sites. An atom's listed neighbours are only its nearest, and may leave out bonds that are over about a tenth longer. A charged defect's values depend on where its electrons go, and have the Fermi level tied to the valence band's top unless they name the conduction band. Where a strain splits either edge, dipoles and slopes take its mean, while the series takes the highest valence state and the lowest conduction one. In this host two valleys of the valence band's top are nearly level, so its slope is a blend of theirs. Under biaxial strain the crystal is a film on the named plane with a free face, and under uniaxial stress a bar along the named direction with free sides, both by linear elasticity. Slopes are for the printed orientation under each equivalent plane or direction. The series takes at each sign the one that lowers the energy most, as if the defect could turn. Each charge is oriented and turned by itself, so the difference of two charges' printed slopes needn't be a level's. The values hold only for the printed form and its copies under the host's symmetry. Any form on an unlike site or along an unlike bond wasn't strained, though it can lie close in energy and have slopes of the other sign.", "notes": ["By the search it can also take the charge +1 and +2, at which it wasn't strained."], "host_crystal": {"space_group": "P-3m1", "a_b_c_Å": {"HSE06": [3.919, 3.919, 6.139], "DD-r²SCAN": [3.923, 3.923, 6.111], "r²SCAN": [3.935, 3.935, 6.127]}, "volume_per_atom_Å3": {"HSE06": 16.33, "DD-r²SCAN": 16.29, "r²SCAN": 16.43}, "bulk_modulus_GPa": {"HSE06": 117, "DD-r²SCAN": 121, "r²SCAN": 116}, "elastic_constants_in_HSE06_GPa": {"C11": 215, "C12": 127, "C13": 83, "C14": 35, "C24": -35, "C33": 138, "C44": 63, "C56": 35, "C66": 44}, "band_gap_eV": {"HSE06": 5.28, "DD-r²SCAN": 6.05, "r²SCAN": 4.23}, "gap_under_pressure_meV_per_GPa": {"HSE06": 5.2, "DD-r²SCAN": 3.0, "r²SCAN": 1.8}, "dipole_to_add_per_unit_charge_for_the_conduction_band_in_HSE06_eV": [3.6, 3.6, -1.3, 0.0, 0.0, 0.0]}, "states": [{"charge": 0, "net_spin_μB": 0, "structure_in_HSE06": {"point_group_within_0.1_Å": "m", "in_words": "One Sr has 3 O at 2.39 to 2.41 Å, 3 O at 2.67 to 2.80 Å and 1 Si at 3.33 Å, and lies 0.22 Å from a site of La, which in the perfect crystal has 7 neighbours at a mean 2.53 Å. One Si has 4 O at 1.64 to 1.67 Å, and lies 0.90 Å from a site of La, which in the perfect crystal has 7 neighbours at a mean 2.53 Å. The host's other largest moves are O by 0.69 Å, O by 0.66 Å, O by 0.65 Å and O by 0.41 Å.", "nearest_atoms_Å": ["Sr -1.00 0.57 -1.21", "Si 1.00 -0.57 1.20", "O -0.38 0.22 1.61", "O 2.40 0.23 1.52", "O 1.01 -2.19 1.52", "O 0.99 -0.57 -0.47", "O -2.88 -0.58 -0.28", "O -0.94 2.79 -0.30", "O -3.01 1.71 -2.55", "O -0.97 -1.84 -2.58", "O 1.11 1.74 -2.62", "O 1.03 2.08 3.70"]}, "Bader_charges_and_volumes_in_HSE06": "Sr +1.59 e and 16.4 Å³; Si +3.27 e and 3.1 Å³; the perfect host's La +2.13 e and 18.6 Å³; the perfect host's O -1.42 e and 14.8 Å³", "elastic_dipole_eV": {"HSE06": [-9.7, -8.9, 4.0, -0.2, 0.3, 0.6], "DD-r²SCAN": [-11.9, -11.3, 2.7, -0.2, 0.4, 0.6], "r²SCAN": [-11.2, -10.6, 2.6, -0.2, 0.3, 0.5]}, "relaxation_volume_Å3": {"HSE06": -1.6, "DD-r²SCAN": -3.4, "r²SCAN": -3.2}, "slopes_of_the_formation_energy": {"meV_per_%_of_biaxial_strain": {"(0 0 1)": {"HSE06": 234, "DD-r²SCAN": 266, "r²SCAN": 251}}, "meV_per_%_of_strain_under_uniaxial_stress": {"[1 0 0], [0 1 0]": {"HSE06": 44, "DD-r²SCAN": 54, "r²SCAN": 51}, "[1 1 0]": {"HSE06": 31, "DD-r²SCAN": 45, "r²SCAN": 42}}}}, {"charge": -2, "net_spin_μB": 0, "structure_in_HSE06": {"point_group_within_0.1_Å": "1", "in_words": "One Si has 3 O at 1.71 to 1.82 Å, and lies 0.96 Å from a site of La, which in the perfect crystal has 7 neighbours at a mean 2.53 Å. One Sr has 3 O at 2.43 to 2.48 Å and 3 O at 2.69 to 2.76 Å, and lies 0.17 Å from a site of La, which in the perfect crystal has 7 neighbours at a mean 2.53 Å. The host's other largest moves are O by 0.96 Å, O by 0.61 Å, O by 0.55 Å and O by 0.46 Å.", "nearest_atoms_Å": ["Si -0.55 -1.85 0.17", "Sr 0.55 1.85 -0.17", "O 0.38 -0.81 -0.81", "O -1.04 -3.20 -0.78", "O 0.79 -2.64 1.11", "O -1.33 3.19 -0.92", "O 0.63 1.84 -2.66", "O 2.60 3.09 -0.82", "O -1.45 1.27 1.52", "O 2.57 0.69 1.31", "O -1.35 -1.38 -3.59"]}, "Bader_charges_and_volumes_in_HSE06": "Si +1.82 e and 13.5 Å³; Sr +1.59 e and 17.3 Å³", "elastic_dipole_eV": {"HSE06": [9.5, 8.3, 5.7, 2.1, -3.5, -1.8], "DD-r²SCAN": [7.9, 6.7, 4.2, 2.1, -3.6, -1.7], "r²SCAN": [8.5, 7.3, 3.0, 1.9, -3.3, -1.5]}, "relaxation_volume_Å3": {"HSE06": 9.5, "DD-r²SCAN": 7.1, "r²SCAN": 6.7}, "relaxation_volume_with_the_Fermi_level_at_the_conduction_band_Å3": {"HSE06": 7.8, "DD-r²SCAN": 6.1, "r²SCAN": 6.1}, "slopes_of_the_formation_energy": {"meV_per_%_of_biaxial_strain": {"(0 0 1)": {"HSE06": -109, "DD-r²SCAN": -92, "r²SCAN": -120}}, "meV_per_%_of_strain_under_uniaxial_stress": {"[1 0 0]": {"HSE06": -9, "DD-r²SCAN": -11, "r²SCAN": -17}, "[1 1 0]": {"HSE06": -25, "DD-r²SCAN": -23, "r²SCAN": -27}, "[0 1 0]": {"HSE06": -21, "DD-r²SCAN": -20, "r²SCAN": -25}}}}], "levels": [{"transition": "(0/-2)", "notes": ["These charges' lowest forms are different centres, on unlike sites, along unlike axes or with their parts exchanged. So this level and its shifts hold only if the defect can move from one to the other."], "above_the_valence_band_eV": {"HSE06": 4.83, "DD-r²SCAN": 5.42, "r²SCAN": 4.1}, "growth_of_its_distance_from_the_valence_band_meV_per_GPa": {"HSE06": 35, "DD-r²SCAN": 33, "r²SCAN": 31}, "growth_of_its_distance_from_the_conduction_band_meV_per_GPa": {"HSE06": -29, "DD-r²SCAN": -30, "r²SCAN": -29}}], "agreement_of_the_methods": "Each of the defect's volumes and slopes has 3 methods. Of the 12 that aren't close to zero, they agree on every sign, and their range is a median 22% of the largest size. They agree on the order of the charges' volumes.", "series_in_HSE06": {"hydrostatic_pressure": {"volume_change_%": [-1.5, 0.0, 1.5], "pressure_GPa": [1.81, 0.0, -1.7], "band_gap_eV": [5.284, 5.28, 5.272], "charge_0": {"change_in_formation_energy_meV": [-29, 0, 4], "mean_distance_from_Sr_to_its_4_nearest_O_Å": [2.456, 2.468, 2.479], "mean_distance_from_Si_to_its_4_nearest_O_Å": [1.651, 1.652, 1.654]}, "charge_-2": {"change_in_formation_energy_meV": [86, 0, -115], "mean_distance_from_Si_to_its_3_nearest_O_Å": [1.749, 1.749, 1.749], "mean_distance_from_Sr_to_its_4_nearest_O_Å": [2.503, 2.519, 2.537]}, "(0/-2)_between_different_centres_above_the_valence_band_eV": [4.887, 4.83, 4.771]}, "biaxial_strain_on_(0 0 1)": {"strain_%": [-2.0, -1.0, 0.0, 1.0, 2.0], "stress_GPa": [-5.24, -2.52, 0.0, 2.3, 4.39], "volume_change_per_unit_strain": 0.79, "band_gap_eV": [5.377, 5.353, 5.28, 5.163, 5.05], "rise_of_the_valence_top_beyond_its_mean_slope_meV": [62, 15, 0, 29, 56], "charge_0": {"change_in_formation_energy_meV": [-594, -266, 0, 200, 325], "mean_distance_from_Sr_to_its_4_nearest_O_Å": [2.442, 2.454, 2.468, 2.482, 2.498], "mean_distance_from_Si_to_its_4_nearest_O_Å": [1.645, 1.649, 1.652, 1.655, 1.657]}, "charge_-2": {"change_in_formation_energy_meV": [13, 60, 0, -192, -427], "mean_distance_from_Si_to_its_3_nearest_O_Å": [1.752, 1.752, 1.749, 1.745, 1.741], "mean_distance_from_Sr_to_its_4_nearest_O_Å": [2.502, 2.51, 2.519, 2.528, 2.538]}, "(0/-2)_between_different_centres_above_the_valence_band_eV": [5.133, 4.993, 4.83, 4.634, 4.454]}, "uniaxial_stress_along_[1 0 0]_unless_another_is_named": {"strain_%": [-1.0, 0.0, 1.0], "stress_GPa": [-0.83, 0.0, 0.81], "volume_change_per_unit_strain": 0.13, "band_gap_eV": [5.257, 5.28, 5.249], "rise_of_the_valence_top_beyond_its_mean_slope_meV": [35, 0, 14], "charge_0": {"direction": ["[1 0 0]", null, "[1 1 0]"], "change_in_formation_energy_meV": [-49, 0, 24], "mean_distance_from_Sr_to_its_4_nearest_O_Å": [2.459, 2.468, 2.458], "mean_distance_from_Si_to_its_4_nearest_O_Å": [1.652, 1.652, 1.653]}, "charge_-2": {"direction": ["[1 0 0]", null, "[1 1 0]"], "change_in_formation_energy_meV": [-67, 0, -64], "mean_distance_from_Si_to_its_3_nearest_O_Å": [1.75, 1.749, 1.749], "mean_distance_from_Sr_to_its_4_nearest_O_Å": [2.51, 2.519, 2.521]}, "(0/-2)_between_different_centres_above_the_valence_band_eV": [4.821, 4.83, 4.786]}}, "run_times": ["HSE06 relaxation and search for lower states of the perfect supercell, in the DFT code (120 atoms): 48 s on one H200.", "HSE06 relaxation and search for lower states, in the DFT code, 2 runs (120 atoms): 38 to 51 s each on one H100.", "HSE06 relaxations and searches for lower states under strain of the perfect supercell, in the DFT code, 4 runs (120 atoms): 49 to 87 s each on one H200.", "HSE06 relaxations and searches for lower states under strain, in the DFT code, 2 runs (120 atoms): 201 to 213 s each on one H100.", "DD-r²SCAN relaxation and search for lower states of the perfect supercell, in the DFT code (120 atoms): 39 s on one H200.", "DD-r²SCAN relaxation and search for lower states, in the DFT code, 2 runs (120 atoms): 43 to 47 s each on one H100.", "r²SCAN relaxation and search for lower states of the perfect supercell, in the DFT code (120 atoms): 177 s on 8 vCPUs (AMD EPYC).", "r²SCAN relaxation and search for lower states, in the DFT code, 2 runs (120 atoms): 241 to 329 s each on 8 vCPUs (AMD EPYC 9755)."]}